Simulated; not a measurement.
{"series": "Wet etching of Zr(OH)₃–OZr(OH)₃ by HF₂⁻", "what_changes": "the number of explicit waters", "about": "These values are gathered from the members' own records, and the series may have further members that aren't given here. A pair of members is compared in the methods that have both. The methods disagree on it if two put it in opposite orders, each by more than any stated margin, and it's otherwise too close to tell if one is within that margin. Signs are counted likewise. A percentage is null where the mean size is within the margin. Agreement between methods doesn't show that they're right.", "quantities": [{"quantity": "the free-energy barrier at 25 °C, in kJ/mol, as the largest rise from the separate reactants, their complex or an intermediate", "methods_and_checks": ["Each cluster is a free molecule, whose name gives the bond that breaks after a dash, or as atoms 1 and 2 of its SMILES, and one step's rate isn't a film's etch rate. The functionals' values are def2-TZVPD single points by PySCF 2.15.1, in SMD water unless another continuum is named, on B3LYP-D4's structures, which a learned potential proposed, and with B3LYP-D4's vibrations. Any CCSD(T) is Psi4 1.11's DLPNO, with MP2's correction to the basis limit and ωB97M-V's solvation. The separate reactants are the cluster alone, and the etchant with its waters, each at 1 mol/L but for water, which is pure. Every method's barrier is along the path whose top is the lowest found by ωB97M-V, though it may start from a minimum beside that path, and every method's highest free energy is on that same path, which needn't be the lowest by the other methods. These calculations missed their check against measurements. ωB97M-V's barriers are 13 kJ/mol (17%) off on average for molecules in water, and order 49 of 53 clearly different pairs rightly, but its differences are about as far off as the measured ones are large. Against films' etch rates it's 27 kJ/mol (30%) off for Si, Ge and their compounds, and 44 (54%) too low for metals' oxides. It orders only 24 of 35 clear pairs of films rightly, and wrongly makes nitride faster than silica in dilute HF, and Ge slower than Si in H₂O₂.", "A metal starts with at most four neighbours here, fewer than it has in many solids, and so may react far more easily than its film. Its levels include its uptake of water, which is taken to be fast, so they aren't like for like with a nonmetal's. It can take up only the case's own few waters, which it shares with any second metal, so it may still have too few.", {"for": ["no further water molecules", "1 further water molecule"], "about": "The continuum alone hydrates a small ion too weakly, so with few waters the separate reactants lie too high, by tens of kJ/mol where there are none, and the levels above them are too low. The barrier can still be much higher, with so little water to carry a proton or hydrate the group that leaves."}], "members": [{"member": "no further water molecules", "note": "Binding first.", "ωB97M-V": 68.3, "PBE0-D3(BJ)": 64.7, "r²SCAN-D4": 61.5, "LC-ωPBE-D3(BJ)": 66.2, "ωB97M-V in C-PCM": 76.2}, {"member": "1 further water molecule", "note": "Binding first.", "ωB97M-V": 59.7, "PBE0-D3(BJ)": 53.4, "r²SCAN-D4": 51.8, "LC-ωPBE-D3(BJ)": 56.1, "ωB97M-V in C-PCM": 69.7}, {"member": "2 further water molecules", "note": "Binding first.", "ωB97M-V": 61.2, "PBE0-D3(BJ)": 52.2, "r²SCAN-D4": 55.3, "LC-ωPBE-D3(BJ)": 60.4, "ωB97M-V in C-PCM": 66.4}, {"member": "3 further water molecules", "note": "Binding first.", "ωB97M-V": 49.3, "PBE0-D3(BJ)": 47.8, "r²SCAN-D4": 42.8, "LC-ωPBE-D3(BJ)": 50.5, "ωB97M-V in C-PCM": 44.7}, {"member": "4 further water molecules", "note": "Binding first.", "ωB97M-V": 57.6, "PBE0-D3(BJ)": 53.6, "r²SCAN-D4": 48.6, "LC-ωPBE-D3(BJ)": 58.4, "ωB97M-V in C-PCM": 45.1}, {"member": "6 further water molecules", "note": "Binding first.", "ωB97M-V": 60.3, "PBE0-D3(BJ)": 56.3, "r²SCAN-D4": 51.9, "LC-ωPBE-D3(BJ)": 59.6, "ωB97M-V in C-PCM": 54.6}], "agreement": {"margin": 4.0, "all methods": {"on_each_member's_sign": {"agree": 6, "disagree": 0}, "on_each_pair's_order": {"agree": 8, "disagree": 1, "too_close_to_tell": 6}}, "PBE0-D3(BJ) against ωB97M-V": {"on_each_member's_sign": {"agree": 6, "disagree": 0}, "on_each_pair's_order": {"agree": 9, "disagree": 0, "too_close_to_tell": 6}, "mean_difference": -4.73, "mean_absolute_difference_as_percent_of_the_mean_size": 8.0, "mean_absolute_difference_in_changes_between_members_as_percent_of_their_mean_size": 42.9}, "r²SCAN-D4 against ωB97M-V": {"on_each_member's_sign": {"agree": 6, "disagree": 0}, "on_each_pair's_order": {"agree": 9, "disagree": 0, "too_close_to_tell": 6}, "mean_difference": -7.42, "mean_absolute_difference_as_percent_of_the_mean_size": 12.5, "mean_absolute_difference_in_changes_between_members_as_percent_of_their_mean_size": 21.0}, "LC-ωPBE-D3(BJ) against ωB97M-V": {"on_each_member's_sign": {"agree": 6, "disagree": 0}, "on_each_pair's_order": {"agree": 9, "disagree": 0, "too_close_to_tell": 6}, "mean_difference": -0.867, "mean_absolute_difference_as_percent_of_the_mean_size": 2.6, "mean_absolute_difference_in_changes_between_members_as_percent_of_their_mean_size": 30.8}, "ωB97M-V in C-PCM against ωB97M-V": {"on_each_member's_sign": {"agree": 6, "disagree": 0}, "on_each_pair's_order": {"agree": 8, "disagree": 0, "too_close_to_tell": 7}, "mean_difference": 0.05, "mean_absolute_difference_as_percent_of_the_mean_size": 12.9, "mean_absolute_difference_in_changes_between_members_as_percent_of_their_mean_size": 153.3}}}, {"quantity": "the path's highest free energy above the separate reactants at 25 °C, in kJ/mol", "methods_and_checks": ["Each cluster is a free molecule, whose name gives the bond that breaks after a dash, or as atoms 1 and 2 of its SMILES, and one step's rate isn't a film's etch rate. The functionals' values are def2-TZVPD single points by PySCF 2.15.1, in SMD water unless another continuum is named, on B3LYP-D4's structures, which a learned potential proposed, and with B3LYP-D4's vibrations. Any CCSD(T) is Psi4 1.11's DLPNO, with MP2's correction to the basis limit and ωB97M-V's solvation. The separate reactants are the cluster alone, and the etchant with its waters, each at 1 mol/L but for water, which is pure. Every method's barrier is along the path whose top is the lowest found by ωB97M-V, though it may start from a minimum beside that path, and every method's highest free energy is on that same path, which needn't be the lowest by the other methods. These calculations missed their check against measurements. ωB97M-V's barriers are 13 kJ/mol (17%) off on average for molecules in water, and order 49 of 53 clearly different pairs rightly, but its differences are about as far off as the measured ones are large. Against films' etch rates it's 27 kJ/mol (30%) off for Si, Ge and their compounds, and 44 (54%) too low for metals' oxides. It orders only 24 of 35 clear pairs of films rightly, and wrongly makes nitride faster than silica in dilute HF, and Ge slower than Si in H₂O₂.", "A metal starts with at most four neighbours here, fewer than it has in many solids, and so may react far more easily than its film. Its levels include its uptake of water, which is taken to be fast, so they aren't like for like with a nonmetal's. It can take up only the case's own few waters, which it shares with any second metal, so it may still have too few.", {"for": ["no further water molecules", "1 further water molecule"], "about": "The continuum alone hydrates a small ion too weakly, so with few waters the separate reactants lie too high, by tens of kJ/mol where there are none, and the levels above them are too low. The barrier can still be much higher, with so little water to carry a proton or hydrate the group that leaves."}], "members": [{"member": "no further water molecules", "ωB97M-V": 4.7, "PBE0-D3(BJ)": 6.6, "r²SCAN-D4": -3.4, "LC-ωPBE-D3(BJ)": 11.9, "ωB97M-V in C-PCM": -1.8}, {"member": "1 further water molecule", "ωB97M-V": 11.5, "PBE0-D3(BJ)": 12.7, "r²SCAN-D4": 0.2, "LC-ωPBE-D3(BJ)": 13.2, "ωB97M-V in C-PCM": -4.7}, {"member": "2 further water molecules", "ωB97M-V": -10.5, "PBE0-D3(BJ)": 1.8, "r²SCAN-D4": -18.4, "LC-ωPBE-D3(BJ)": -4.2, "ωB97M-V in C-PCM": -43.8}, {"member": "3 further water molecules", "ωB97M-V": -33.6, "PBE0-D3(BJ)": -10.3, "r²SCAN-D4": -37.0, "LC-ωPBE-D3(BJ)": -28.1}, {"member": "4 further water molecules", "ωB97M-V": -58.8, "PBE0-D3(BJ)": -24.4, "r²SCAN-D4": -58.6, "LC-ωPBE-D3(BJ)": -48.0, "ωB97M-V in C-PCM": -110.5}, {"member": "6 further water molecules", "ωB97M-V": -76.7, "PBE0-D3(BJ)": -38.5, "r²SCAN-D4": -67.3, "LC-ωPBE-D3(BJ)": -71.1, "ωB97M-V in C-PCM": -122.3}]}]}